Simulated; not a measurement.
{"material": "Ia-3 Sc₂O₃(100) on Pm-3m CsHgF₃(100)", "family": "junctions of semiconductors and insulators", "design": {"substrate": "CsHgF3", "film": "Sc2O3", "fit": 1}, "method": "One abrupt interface between two stoichiometric slabs in vacuum, at 0 K, with the film strained to the substrate. Indices are on the axes of each space group's standard setting. Each crystal was relaxed beforehand in r²SCAN+rVV10 in VASP. The learned potential PET-MAD ranked its faces and endings, and with D3 chose the arrangement, and but for magnetic metals and some other magnets set the film's thinning and inner displacements and each slab's far face, which DFT holds as they are. r²SCAN+rVV10 in our DFT code (PAW, 480 eV, dipole correction) relaxed up to 6 Å on each side of the interface, and the same atoms of each slab alone, for up to three pairs of endings. The values are those of the pair with the highest work of separation less the cost of its two cuts, which is the potential's less what the bare slabs gain in DFT. Band edges are those of the unstrained bulk crystals in HSE06, plus any spin–orbit shift from r²SCAN in VASP, lined up by the atoms' potentials in each slab's middle, and followed to the interface along any field there.", "check_against_measurements": {"summary": "The valence offsets were compared with published measurements on 103 pairs, whatever face was measured, and the conduction offsets on 40, many of them derived from measured gaps. They were 0.91 and 0.93 eV off (root mean square). Half of the valence offsets were within 0.38 eV, but 19 missed by over 1 eV, and the worst by 3.9 eV. Sorted afterwards, those with a face that is said to be made neutral by a partly filled plane, or with a warning of a field, did no better than predicting no change, and those with a gap of over 6 eV were about 1.2 eV off. The work and the dipole are unchecked. About a fifth of the library was added after this comparison: most of its magnets, ordered alloys and semimetals, every crystal of over 24 atoms, and those with Pr, Nd or a noble gas.", "properties": {"valence offset": {"bar": "missed, with a mean error in a change of 0.92 eV, against a bar of 0.35 and 1.76 for predicting no change", "least_change_taken_as_resolved": "0.95 eV"}, "conduction offset": {"bar": "missed, with a mean error in a change of 0.70 eV, against a bar of 0.35 and 1.42 for predicting no change", "least_change_taken_as_resolved": "0.95 eV"}}}, "warnings": ["Only those faces of Sc₂O₃ that have small cells were tried, so it may have one of lower energy.", "Nothing tests how far the two crystals would react in time, or whether this interface could be grown. Other faces, endings or oxygen contents can give very different values."], "caution": "Some of these results are doubtful; see the notes after them.", "substrate": {"formula": "CsHgF3", "space_group": "Pm-3m", "lattice_lengths_A": [4.573, 4.573, 4.573], "face": "(100)", "cells_in_the_ending": 1, "outer_planes_before_relaxing": "HgF₂, CsF at 2.3 Å", "on_the_relaxed_bare_face": "each element's outermost atom lies at a depth of 0.0 Å for Hg, 0.0 Å for F and 2.3 Å for Cs", "hse06_gap_eV": 2.33, "r2scan_rvv10_gap_without_spin_orbit_coupling_eV": 1.19, "spin_orbit_coupling_included": true, "bare_ionisation_energy_eV": 6.99, "bare_electron_affinity_eV": 4.66}, "film": {"formula": "Sc2O3", "space_group": "Ia-3", "lattice_lengths_A": [9.841, 9.841, 9.841], "face": "(100)", "cells_in_the_ending": 1, "outer_planes_before_relaxing": "O, Sc₂ at 1.2 Å, Sc₂ at 1.5 Å, O₇ at 2.3 Å (the cut goes through a plane of O₈, and leaves it partly filled, with O)", "on_the_relaxed_bare_face": "each element's outermost atom lies at a depth of 0.0 Å for O and 1.2 Å for Sc", "note": "The lattice lengths are the unstrained crystal's, and the bare levels the strained film's.", "hse06_gap_eV": 5.69, "r2scan_rvv10_gap_without_spin_orbit_coupling_eV": 4.42, "spin_orbit_coupling_included": false, "bare_ionisation_energy_eV": 6.63, "bare_electron_affinity_eV": 0.95}, "fit": "1 cell of Sc₂O₃(100) on 5 of CsHgF₃(100), with [010] along [012], in 104.5 Å² and 285 atoms; the film is strained by +3.9% and +3.9% in the plane and −3.5% along its normal", "values": {"valence_offset_eV": -0.05, "conduction_offset_eV": 3.3, "work_of_separation_J_per_m2": 1.96, "shortest_distance_across_A": 1.95, "interface_dipole_eV": -0.41, "alignment": "between types I and II, as the two valence edges are nearly level"}, "standard_errors": {}, "definitions": {"valence_offset_eV": "The film's valence edge less the substrate's.", "conduction_offset_eV": "The film's conduction edge less the substrate's.", "work_of_separation_J_per_m2": "The energy to part the interface into two relaxed slabs, with the film still strained.", "shortest_distance_across_A": "The shortest distance between an atom of the substrate and one of the film.", "interface_dipole_eV": "How far joining raises the film's levels against the substrate's, from where a common vacuum level puts them."}, "search": ["the learned potential PET-MAD, with D3's dispersion, relaxed 64 placings of 4 pairs of endings, and has a work of separation of 2.05 J/m² for this one", "CsHgF₃ ends, before relaxing and in one cell of its face, in HgF₂, CsF at 2.3 Å", "Sc₂O₃ ends, before relaxing and in one cell of its face, in O, Sc₂ at 1.2 Å, Sc₂ at 1.5 Å, O₇ at 2.3 Å (the cut goes through a plane of O₈, and leaves it partly filled, with O)"], "other_endings": ["in the same DFT with Sc₂O₃ ending in O₂, Sc₂ at 1.2 Å, Sc₂ at 1.5 Å, O₆ at 2.3 Å (the cut goes through a plane of O₈, and leaves it partly filled, with O₂), which ranks 0.55 J/m² behind: valence offset −1.02 eV, conduction offset +2.34 eV, dipole −0.03 eV and work of separation 1.30 J/m², with a bare ionisation energy of 7.98 eV for Sc₂O₃ and O–Hg nearest across (its joined cell's furthest atom, of Hg, moved 1.94 Å; less sure, for a rearranged joined cell and the start of a reaction or of mixing)", "in the same DFT with CsHgF₃ ending in CsF, HgF₂ at 2.3 Å, which ranks 0.93 J/m² behind: valence offset +0.61 eV, conduction offset +3.97 eV, dipole +1.28 eV and work of separation 1.03 J/m², with a bare ionisation energy of 5.97 eV for CsHgF₃ and Sc–F nearest across (its joined cell's furthest atom, of F, moved 0.97 Å; less sure, for a field in a slab)"], "bonding": "shortest distance across 1.95 Å (Sc–F, the film's atom first); contacts within 1.17 times their covalent radii and 0.7 Å of both atoms' shortest: Sc–F 8.6 per nm² at 1.95–2.65 Å, O–Hg 4.8 per nm² at 1.99–2.27 Å", "structure": {"cell_A": [[4.573, 9.145, 0.0], [-9.145, 4.573, 0.0], [0.0, 0.0, 56.0]], "symbols": "Cs F Hg F F Cs F Hg F F Cs F Hg F F Cs F Hg F F Cs F Hg F F Cs F Hg F F Cs F Hg F F Cs F Hg F F Cs F Hg F F Cs F Hg F F Cs F Hg F F Cs F Hg F F Cs F Hg F F Cs F Hg F F Cs F Hg F F Cs F Hg F F Cs F Hg F F Cs F Hg F F Cs F Hg F F Cs F Hg F F Cs F Hg F F Cs F Hg F F Cs F Hg F F Cs F Hg F F Cs F Hg F F O Sc Sc Sc Sc O O O O O O O O O O O Sc Sc Sc Sc Sc Sc Sc Sc O O O O O O O O O O O O Sc Sc Sc Sc Sc Sc Sc Sc O O O O O O O O O O O O Sc Sc Sc Sc Sc Sc Sc Sc O O O O O O O O O O O O Sc Sc Sc Sc Sc Sc Sc Sc O O O O O O O O O O O O Sc Sc Sc Sc Sc Sc Sc Sc O O O O O O O O O O O O Sc Sc Sc Sc Sc Sc Sc Sc O O O O O O O O O O O O Sc Sc Sc Sc Sc Sc Sc Sc O O O O O O O O O O O Sc Sc Sc Sc O", "substrate_atoms": 125, "positions_from_the_learned_potential_A": [[-4.58, 4.57, 7.23], [-2.29, 6.86, 7.02], [-2.29, 6.86, 9.27], [-4.58, 6.85, 9.32], [-2.29, 4.57, 9.32], [-4.58, 4.57, 11.61], [-2.29, 6.86, 11.56], [-2.29, 6.86, 13.84], [-4.57, 6.86, 13.84], [-2.29, 4.57, 13.84], [-4.57, 4.57, 16.13], [-2.29, 6.86, 16.13], [-2.29, 6.86, 18.42], [-4.57, 6.86, 18.42], [-2.29, 4.57, 18.42], [-4.57, 4.57, 20.7], [-2.29, 6.86, 20.7], [-2.29, 6.86, 22.99], [-4.57, 6.86, 22.99], [-2.29, 4.57, 22.99], [-4.88, 4.24, 25.38], [-2.89, 6.71, 25.26], [-2.02, 5.9, 26.89], [-4.35, 6.67, 27.6], [-3.67, 4.14, 28.12], [-4.58, 9.14, 7.23], [-2.29, 11.43, 7.02], [-2.29, 11.43, 9.27], [-4.58, 11.42, 9.32], [-2.29, 9.15, 9.32], [-4.58, 9.14, 11.61], [-2.29, 11.43, 11.56], [-2.29, 11.43, 13.84], [-4.57, 11.43, 13.84], [-2.29, 9.15, 13.84], [-4.57, 9.15, 16.13], [-2.29, 11.43, 16.13], [-2.29, 11.43, 18.42], [-4.57, 11.43, 18.42], [-2.29, 9.15, 18.42], [-4.57, 9.15, 20.7], [-2.29, 11.43, 20.7], [-2.29, 11.43, 22.99], [-4.57, 11.43, 22.99], [-2.29, 9.15, 22.99], [-4.47, 9.31, 25.1], [-2.49, 11.47, 25.17], [-2.34, 10.11, 28.67], [-4.2, 12.6, 28.06], [-2.61, 8.82, 27.15], [4.57, 9.14, 7.23], [-6.87, 6.86, 7.02], [-6.86, 6.86, 9.27], [-0.0, 2.27, 9.32], [-6.87, 4.57, 9.32], [4.57, 9.14, 11.61], [-6.86, 6.86, 11.56], [-6.86, 6.86, 13.84], [0.0, 2.29, 13.84], [-6.86, 4.57, 13.84], [0.0, 0.0, 16.13], [-6.86, 6.86, 16.13], [-6.86, 6.86, 18.42], [0.0, 2.29, 18.42], [-6.86, 4.57, 18.42], [0.0, 0.0, 20.7], [-6.86, 6.86, 20.7], [-6.86, 6.86, 22.99], [0.0, 2.29, 22.99], [-6.86, 4.57, 22.99], [-0.08, 0.06, 25.47], [-6.6, 7.23, 25.55], [-6.4, 7.54, 27.74], [0.44, 2.57, 27.5], [-6.43, 5.09, 28.11], [-0.01, 4.57, 7.23], [2.28, 6.86, 7.02], [2.28, 6.86, 9.27], [-0.0, 6.85, 9.32], [2.28, 4.57, 9.32], [-0.0, 4.57, 11.61], [2.28, 6.86, 11.56], [2.29, 6.86, 13.84], [0.0, 6.86, 13.84], [2.29, 4.57, 13.84], [0.0, 4.57, 16.13], [2.29, 6.86, 16.13], [2.29, 6.86, 18.42], [0.0, 6.86, 18.42], [2.29, 4.57, 18.42], [0.0, 4.57, 20.7], [2.29, 6.86, 20.7], [2.29, 6.86, 22.99], [0.0, 6.86, 22.99], [2.29, 4.57, 22.99], [0.14, 4.29, 25.06], [2.51, 6.54, 26.39], [2.06, 7.22, 28.31], [-0.48, 7.69, 28.05], [1.9, 4.42, 29.23], [-0.01, 9.14, 7.23], [-2.29, 2.29, 7.02], [-2.29, 2.29, 9.27], [-0.0, 11.42, 9.32], [2.28, 9.15, 9.32], [-0.0, 9.14, 11.61], [-2.29, 2.28, 11.56], [-2.29, 2.29, 13.84], [-0.0, 11.43, 13.84], [2.29, 9.15, 13.84], [0.0, 9.15, 16.13], [-2.29, 2.29, 16.13], [-2.29, 2.29, 18.42], [-0.0, 11.43, 18.42], [2.29, 9.15, 18.42], [0.0, 9.15, 20.7], [-2.29, 2.29, 20.7], [-2.29, 2.29, 22.99], [-0.0, 11.43, 22.99], [2.29, 9.15, 22.99], [-0.02, 9.3, 25.35], [-2.24, 2.48, 25.2], [-3.18, 1.86, 28.68], [-0.51, 11.06, 27.48], [2.28, 9.39, 27.46], [-5.95, 10.49, 48.98], [-1.84, 9.75, 47.81], [2.82, 7.39, 47.81], [-3.15, 1.95, 47.44], [-5.65, 9.05, 47.65], [1.53, 8.98, 47.42], [1.75, 3.67, 47.04], [-3.59, 9.84, 47.13], [-3.58, 3.83, 47.11], [-1.46, 8.1, 47.01], [-4.82, 12.81, 46.92], [-6.46, 4.83, 46.92], [-4.84, 7.42, 46.6], [-1.56, 2.28, 46.41], [2.99, 5.98, 46.32], [-0.49, 10.72, 46.78], [-4.27, 11.23, 45.63], [-6.6, 6.53, 45.99], [-2.21, 4.14, 45.66], [0.19, 8.7, 45.74], [-5.4, 3.64, 45.92], [1.37, 4.95, 45.57], [-0.91, 0.51, 45.63], [-3.17, 7.94, 45.72], [0.7, 1.42, 44.85], [-2.75, 6.05, 44.89], [-2.42, 11.69, 44.87], [0.85, 6.97, 44.92], [-3.57, 3.4, 44.45], [1.72, 9.58, 44.56], [-4.05, 9.43, 44.47], [-6.85, 8.23, 44.4], [-1.43, 8.47, 44.35], [-5.81, 5.03, 44.34], [-5.03, 12.69, 44.24], [-0.39, 4.54, 44.53], [-0.93, 6.52, 43.73], [-7.64, 4.28, 43.7], [0.6, 2.89, 43.37], [2.21, 7.85, 43.36], [-2.35, 10.13, 43.37], [-4.03, 5.22, 43.35], [-5.44, 8.82, 43.0], [-3.19, 1.95, 43.03], [-4.91, 6.84, 42.39], [-0.49, 10.35, 42.39], [-1.26, 2.71, 42.39], [-5.98, 10.79, 42.39], [-2.78, 11.94, 42.24], [-8.11, 5.7, 42.24], [-2.26, 5.96, 42.24], [0.51, 7.1, 42.25], [2.12, 9.38, 41.85], [-3.64, 9.28, 41.85], [-3.87, 3.69, 41.85], [1.89, 3.78, 41.85], [-2.02, 4.25, 41.0], [0.27, 8.82, 41.0], [-4.31, 11.1, 41.0], [-6.59, 6.53, 41.0], [1.57, 5.7, 41.0], [-1.03, 11.93, 41.0], [-3.32, 7.36, 41.0], [-0.72, 1.13, 41.0], [-1.59, 8.26, 40.15], [4.17, 8.35, 40.15], [-0.17, 4.8, 40.15], [-5.93, 4.71, 40.15], [-5.83, 10.27, 39.75], [-5.07, 7.37, 39.75], [-1.77, 2.53, 39.75], [0.02, 10.53, 39.75], [-8.27, 6.22, 39.61], [1.03, 7.28, 39.61], [-2.78, 5.78, 39.61], [-2.63, 11.42, 39.61], [-7.73, 4.25, 38.97], [-0.88, 6.53, 38.97], [-1.69, 9.8, 38.62], [-4.63, 5.55, 38.62], [-0.06, 3.27, 38.62], [2.88, 7.51, 38.62], [-3.16, 1.96, 38.27], [-5.45, 8.82, 38.27], [1.95, 9.13, 37.64], [-7.35, 8.06, 37.64], [-3.55, 9.57, 37.64], [-3.7, 3.93, 37.64], [-0.5, 5.08, 37.5], [-1.26, 7.98, 37.5], [-4.55, 12.82, 37.5], [-6.35, 4.82, 37.5], [-4.74, 7.09, 37.1], [-1.35, 2.42, 37.1], [2.98, 5.97, 37.1], [-0.4, 10.64, 37.1], [-4.31, 11.1, 36.25], [-6.59, 6.53, 36.25], [-2.02, 4.25, 36.25], [0.27, 8.82, 36.25], [-5.29, 3.42, 36.25], [1.25, 5.07, 36.25], [3.54, 9.65, 36.25], [-3.0, 7.99, 36.25], [0.7, 1.4, 35.4], [-2.68, 6.07, 35.4], [-2.45, 11.66, 35.4], [0.93, 7.0, 35.4], [-3.54, 3.41, 35.0], [1.79, 9.65, 35.0], [-4.06, 9.39, 35.0], [-6.84, 8.25, 35.0], [-1.41, 8.51, 34.86], [-5.83, 5.0, 34.86], [-5.07, 12.64, 34.86], [-0.34, 4.56, 34.86], [-0.89, 6.53, 34.23], [-7.72, 4.29, 34.23], [0.61, 2.94, 33.87], [2.23, 7.89, 33.83], [-2.33, 10.11, 33.89], [-3.97, 5.24, 33.88], [-5.42, 8.82, 33.5], [-3.16, 1.95, 33.53], [-4.9, 6.88, 32.93], [-0.48, 10.34, 32.94], [-1.27, 2.71, 32.9], [-5.96, 10.81, 32.68], [-2.73, 11.95, 32.8], [-8.09, 5.74, 32.79], [-2.29, 5.93, 32.8], [0.54, 7.07, 32.78], [2.13, 9.39, 32.37], [-3.65, 9.33, 32.36], [-3.89, 3.68, 32.38], [-7.24, 8.38, 32.37], [-2.07, 4.24, 31.54], [0.24, 8.91, 31.44], [-4.18, 11.28, 31.63], [-6.56, 6.57, 31.48], [1.45, 5.71, 31.6], [-0.97, 11.89, 31.48], [-3.33, 7.37, 31.49], [-0.68, 1.16, 31.5], [-1.52, 8.06, 30.82], [-4.75, 13.04, 30.84], [-0.24, 4.9, 30.82], [-5.96, 4.65, 30.66], [-5.05, 7.23, 30.25], [-1.63, 2.61, 30.2], [0.03, 10.56, 30.38], [-8.19, 6.33, 30.14], [1.17, 7.24, 30.19], [-2.81, 5.71, 30.21], [-2.68, 11.43, 30.18], [-7.8, 4.29, 29.53], [-0.87, 6.54, 29.65], [-4.61, 5.47, 29.29], [-0.03, 3.43, 29.27], [-0.81, 5.01, 28.19]], "relaxed_positions_A": [[-4.58, 4.57, 7.23], [-2.29, 6.86, 7.02], [-2.29, 6.86, 9.27], [-4.58, 6.85, 9.32], [-2.29, 4.57, 9.32], [-4.58, 4.57, 11.61], [-2.29, 6.86, 11.56], [-2.29, 6.86, 13.84], [-4.57, 6.86, 13.84], [-2.29, 4.57, 13.84], [-4.57, 4.57, 16.13], [-2.29, 6.86, 16.13], [-2.29, 6.86, 18.42], [-4.57, 6.86, 18.42], [-2.29, 4.57, 18.42], [-4.57, 4.57, 20.7], [-2.29, 6.86, 20.7], [-2.29, 6.86, 22.99], [-4.57, 6.86, 22.99], [-2.29, 4.57, 22.99], [-4.88, 4.23, 25.38], [-2.88, 6.76, 25.22], [-2.03, 5.94, 26.86], [-4.32, 6.62, 27.53], [-3.65, 4.11, 28.06], [-4.58, 9.14, 7.23], [-2.29, 11.43, 7.02], [-2.29, 11.43, 9.27], [-4.58, 11.42, 9.32], [-2.29, 9.15, 9.32], [-4.58, 9.14, 11.61], [-2.29, 11.43, 11.56], [-2.29, 11.43, 13.84], [-4.57, 11.43, 13.84], [-2.29, 9.15, 13.84], [-4.57, 9.15, 16.13], [-2.29, 11.43, 16.13], [-2.29, 11.43, 18.42], [-4.57, 11.43, 18.42], [-2.29, 9.15, 18.42], [-4.57, 9.15, 20.7], [-2.29, 11.43, 20.7], [-2.29, 11.43, 22.99], [-4.57, 11.43, 22.99], [-2.29, 9.15, 22.99], [-4.51, 9.33, 25.15], [-2.5, 11.47, 25.15], [-2.32, 10.1, 28.63], [-4.2, 12.58, 27.99], [-2.58, 8.8, 27.11], [4.57, 9.14, 7.23], [-6.87, 6.86, 7.02], [-6.86, 6.86, 9.27], [-0.0, 2.27, 9.32], [-6.87, 4.57, 9.32], [4.57, 9.14, 11.61], [-6.86, 6.86, 11.56], [-6.86, 6.86, 13.84], [0.0, 2.29, 13.84], [-6.86, 4.57, 13.84], [0.0, 0.0, 16.13], [-6.86, 6.86, 16.13], [-6.86, 6.86, 18.42], [0.0, 2.29, 18.42], [-6.86, 4.57, 18.42], [0.0, 0.0, 20.7], [-6.86, 6.86, 20.7], [-6.86, 6.86, 22.99], [0.0, 2.29, 22.99], [-6.86, 4.57, 22.99], [-0.06, 0.12, 25.46], [-6.59, 7.2, 25.53], [-6.35, 7.52, 27.79], [0.51, 2.61, 27.46], [-6.43, 5.08, 28.05], [-0.01, 4.57, 7.23], [2.28, 6.86, 7.02], [2.28, 6.86, 9.27], [-0.0, 6.85, 9.32], [2.28, 4.57, 9.32], [-0.0, 4.57, 11.61], [2.28, 6.86, 11.56], [2.29, 6.86, 13.84], [0.0, 6.86, 13.84], [2.29, 4.57, 13.84], [0.0, 4.57, 16.13], [2.29, 6.86, 16.13], [2.29, 6.86, 18.42], [0.0, 6.86, 18.42], [2.29, 4.57, 18.42], [0.0, 4.57, 20.7], [2.29, 6.86, 20.7], [2.29, 6.86, 22.99], [0.0, 6.86, 22.99], [2.29, 4.57, 22.99], [0.18, 4.31, 25.08], [2.44, 6.64, 26.28], [2.02, 7.22, 28.24], [-0.47, 7.7, 28.01], [1.88, 4.45, 29.23], [-0.01, 9.14, 7.23], [-2.29, 2.29, 7.02], [-2.29, 2.29, 9.27], [-0.0, 11.42, 9.32], [2.28, 9.15, 9.32], [-0.0, 9.14, 11.61], [-2.29, 2.28, 11.56], [-2.29, 2.29, 13.84], [0.0, 11.43, 13.84], [2.29, 9.15, 13.84], [0.0, 9.15, 16.13], [-2.29, 2.29, 16.13], [-2.29, 2.29, 18.42], [0.0, 11.43, 18.42], [2.29, 9.15, 18.42], [0.0, 9.15, 20.7], [-2.29, 2.29, 20.7], [-2.29, 2.29, 22.99], [0.0, 11.43, 22.99], [2.29, 9.15, 22.99], [-0.02, 9.25, 25.32], [-2.21, 2.48, 25.17], [-3.18, 1.84, 28.64], [-0.49, 11.02, 27.4], [2.26, 9.38, 27.36], [-5.96, 10.48, 48.91], [-1.85, 9.74, 47.75], [2.81, 7.38, 47.74], [-3.16, 1.94, 47.38], [-5.66, 9.04, 47.59], [1.52, 8.97, 47.35], [1.74, 3.66, 46.98], [-3.6, 9.83, 47.07], [-3.59, 3.82, 47.05], [-1.47, 8.09, 46.95], [-4.83, 12.81, 46.85], [-6.47, 4.83, 46.85], [-4.85, 7.41, 46.54], [-1.57, 2.28, 46.34], [2.98, 5.97, 46.26], [-0.5, 10.71, 46.71], [-4.28, 11.22, 45.57], [-6.61, 6.52, 45.92], [-2.22, 4.13, 45.59], [0.18, 8.69, 45.67], [-5.41, 3.63, 45.86], [1.36, 4.94, 45.5], [-0.92, 0.5, 45.57], [-3.18, 7.93, 45.65], [0.69, 1.41, 44.79], [-2.76, 6.04, 44.83], [-2.43, 11.68, 44.81], [0.84, 6.96, 44.86], [-3.58, 3.4, 44.39], [1.71, 9.58, 44.49], [-4.06, 9.42, 44.41], [-6.86, 8.22, 44.34], [-1.44, 8.47, 44.28], [-5.82, 5.02, 44.27], [-5.04, 12.69, 44.17], [-0.4, 4.54, 44.47], [-0.94, 6.52, 43.67], [-7.65, 4.28, 43.63], [0.59, 2.89, 43.3], [2.2, 7.84, 43.29], [-2.36, 10.12, 43.31], [-4.04, 5.21, 43.29], [-5.45, 8.81, 42.94], [-3.2, 1.94, 42.96], [-4.92, 6.84, 42.32], [-0.5, 10.34, 42.32], [-1.27, 2.7, 42.32], [-5.99, 10.78, 42.32], [-2.79, 11.93, 42.18], [-8.12, 5.69, 42.18], [-2.27, 5.95, 42.18], [0.5, 7.1, 42.18], [2.11, 9.37, 41.78], [-3.65, 9.28, 41.78], [-3.88, 3.68, 41.78], [1.88, 3.77, 41.78], [-2.03, 4.24, 40.93], [0.26, 8.81, 40.93], [-4.32, 11.1, 40.93], [-6.6, 6.53, 40.93], [1.56, 5.7, 40.93], [-1.04, 11.92, 40.93], [-3.33, 7.35, 40.93], [-0.73, 1.12, 40.93], [-1.6, 8.25, 40.08], [4.16, 8.34, 40.08], [-0.18, 4.8, 40.08], [-5.94, 4.7, 40.08], [-5.84, 10.26, 39.69], [-5.08, 7.36, 39.69], [-1.78, 2.52, 39.68], [0.01, 10.52, 39.69], [-8.28, 6.21, 39.54], [1.02, 7.28, 39.54], [-2.79, 5.77, 39.54], [-2.64, 11.41, 39.54], [-7.74, 4.24, 38.91], [-0.89, 6.52, 38.91], [-1.7, 9.79, 38.56], [-4.64, 5.55, 38.56], [-0.07, 3.26, 38.56], [2.87, 7.5, 38.56], [-3.17, 1.95, 38.21], [-5.46, 8.81, 38.21], [1.94, 9.12, 37.58], [-7.36, 8.05, 37.57], [-3.56, 9.56, 37.57], [-3.71, 3.93, 37.57], [-0.51, 5.07, 37.43], [-1.27, 7.97, 37.43], [-4.56, 12.81, 37.43], [-6.36, 4.81, 37.43], [-4.75, 7.08, 37.03], [-1.36, 2.42, 37.03], [2.97, 5.96, 37.04], [-0.41, 10.63, 37.03], [-4.31, 11.1, 36.18], [-6.6, 6.52, 36.18], [-2.03, 4.24, 36.18], [0.26, 8.81, 36.18], [-5.3, 3.41, 36.18], [1.24, 5.06, 36.18], [3.53, 9.64, 36.18], [-3.01, 7.98, 36.18], [0.69, 1.39, 35.33], [-2.69, 6.06, 35.33], [-2.46, 11.66, 35.33], [0.92, 6.99, 35.33], [-3.55, 3.4, 34.94], [1.78, 9.64, 34.94], [-4.07, 9.38, 34.94], [-6.85, 8.24, 34.94], [-1.42, 8.5, 34.79], [-5.84, 4.99, 34.79], [-5.08, 12.63, 34.79], [-0.35, 4.55, 34.79], [-0.9, 6.52, 34.16], [-7.73, 4.27, 34.17], [0.6, 2.93, 33.81], [2.22, 7.87, 33.78], [-2.34, 10.1, 33.83], [-3.99, 5.23, 33.82], [-5.44, 8.81, 33.43], [-3.17, 1.94, 33.47], [-4.92, 6.87, 32.83], [-0.49, 10.33, 32.88], [-1.28, 2.71, 32.84], [-5.97, 10.8, 32.63], [-2.75, 11.94, 32.74], [-8.1, 5.73, 32.72], [-2.31, 5.93, 32.73], [0.53, 7.07, 32.71], [2.13, 9.39, 32.31], [-3.66, 9.31, 32.28], [-3.9, 3.67, 32.32], [-7.25, 8.37, 32.3], [-2.08, 4.23, 31.5], [0.24, 8.89, 31.4], [-4.19, 11.26, 31.56], [-6.59, 6.55, 31.42], [1.45, 5.7, 31.53], [-0.99, 11.88, 31.44], [-3.34, 7.36, 31.42], [-0.7, 1.15, 31.44], [-1.53, 8.05, 30.76], [-4.75, 13.03, 30.78], [-0.26, 4.89, 30.77], [-5.97, 4.64, 30.6], [-5.11, 7.21, 30.11], [-1.65, 2.6, 30.13], [0.01, 10.55, 30.32], [-8.21, 6.33, 30.08], [1.16, 7.22, 30.12], [-2.83, 5.71, 30.15], [-2.69, 11.42, 30.12], [-7.81, 4.28, 29.47], [-0.88, 6.52, 29.61], [-4.61, 5.43, 29.23], [-0.03, 3.43, 29.22], [-0.82, 5.02, 28.14]], "largest_force_eV_per_A": 0.063}, "notes_on_the_results": {"warnings": ["In the slab of Sc₂O₃, the elements' potentials have shifted from the bulk's by amounts that differ by 0.28 eV, and their mean places its edges.", "Sc₂O₃'s bare levels, and so the dipole, are those of its partly filled plane, and may be far from a real surface's. So may the line-up, where the crystals hardly bond.", "The joined cell has rearranged, moving an atom of F in CsHgF₃ by 1.7 Å, and another search could end elsewhere.", "The crystals have begun to react or mix, and the values include that. These atoms have lost at least half of their shortest bonds to their own crystal, and are bonded to the other: 1 Hg of CsHgF₃ (from F to O) and 3 F of CsHgF₃ (from Hg to Sc)."]}, "run_times": ["structure search with the learned potential PET-MAD and D3 (285 atoms): 1,373 s on 16 vCPUs (AMD EPYC).", "r²SCAN+rVV10 potentials and edges of a bulk crystal in our DFT code, 2 runs (5 to 40 atoms): 5 to 10 s each on 16 vCPUs (AMD EPYC, Intel Xeon).", "HSE06 band edges of a bulk crystal in our DFT code (5 atoms): 5 s on 16 vCPUs (AMD EPYC).", "HSE06 band edges of a bulk crystal in our DFT code (40 atoms): 41 s on 60 vCPUs (AMD EPYC).", "r²SCAN+rVV10 relaxation of a slab in our DFT code, 7 runs (125 to 285 atoms): 98 to 2,341 s each on 16 vCPUs (AMD EPYC).", "r²SCAN+rVV10 single point of a slab in our DFT code, 7 runs (125 to 285 atoms): 38 to 532 s each on 16 vCPUs (AMD EPYC, Intel Xeon)."]}